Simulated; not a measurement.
{"material": "P2₁/c Bi₂O₃(010) on P2/c YTaO₄(001)", "family": "junctions of semiconductors and insulators", "design": {"substrate": "YTaO4", "film": "Bi2O3", "fit": 1}, "method": "One abrupt interface between two stoichiometric slabs in vacuum, at 0 K, with the film strained to the substrate. Indices are on the axes of each space group's standard setting. Each crystal was relaxed beforehand in r²SCAN+rVV10 in VASP. The learned potential PET-MAD ranked its faces and endings, and with D3 chose the arrangement, and but for magnetic metals and some other magnets set the film's thinning and inner displacements and each slab's far face, which DFT holds as they are. r²SCAN+rVV10 in our DFT code (PAW, 480 eV, dipole correction) relaxed up to 6 Å on each side of the interface, and the same atoms of each slab alone, for up to three pairs of endings. The values are those of the pair with the highest work of separation less the cost of its two cuts, which is the potential's less what the bare slabs gain in DFT. Band edges are those of the unstrained bulk crystals in HSE06, plus any spin–orbit shift, lined up by the atoms' potentials in each slab's middle, and followed to the interface along any field there. The spin–orbit shifts of Bi₂O₃ are HSE06's own, on that build. They're how far the whole zone's edges move, against the mean potential, when the coupling is turned on. The spin–orbit shifts of YTaO₄ are from r²SCAN in VASP.", "check_against_measurements": {"summary": "The valence offsets were compared with published measurements on 103 pairs, whatever face was measured, and the conduction offsets on 40, many of them derived from measured gaps. They were 0.91 and 0.93 eV off (root mean square). Half of the valence offsets were within 0.38 eV, but 19 missed by over 1 eV, and the worst by 3.9 eV. Sorted afterwards, those with a face that is said to be made neutral by a partly filled plane, or with a warning of a field, did no better than predicting no change, and those with a gap of over 6 eV were about 1.2 eV off. The work and the dipole are unchecked. About a fifth of the library was added after this comparison: most of its magnets, ordered alloys and semimetals, every crystal of over 24 atoms, and those with Pr, Nd or a noble gas.", "properties": {"valence offset": {"bar": "missed, with a mean error in a change of 0.92 eV, against a bar of 0.35 and 1.76 for predicting no change", "least_change_taken_as_resolved": "0.95 eV"}, "conduction offset": {"bar": "missed, with a mean error in a change of 0.70 eV, against a bar of 0.35 and 1.42 for predicting no change", "least_change_taken_as_resolved": "0.95 eV"}}}, "warnings": ["Nothing tests how far the two crystals would react in time, or whether this interface could be grown. Other faces, endings or oxygen contents can give very different values."], "caution": "Some of these results are doubtful; see the notes after them.", "substrate": {"formula": "YTaO4", "space_group": "P2/c", "lattice_lengths_A": [5.108, 5.432, 5.293], "face": "(001)", "cells_in_the_ending": 1, "outer_planes_before_relaxing": "O, O at 0.5 Å, YTa at 1.3 Å, O at 2.1 Å (the cut goes through a plane of O₂, and leaves it partly filled, with O)", "on_the_relaxed_bare_face": "each element's outermost atom lies at a depth of 0.0 Å for O, 1.1 Å for Ta and 1.1 Å for Y", "hse06_gap_eV": 5.63, "r2scan_rvv10_gap_without_spin_orbit_coupling_eV": 4.56, "spin_orbit_coupling_included": true, "bare_ionisation_energy_eV": 8.63, "bare_electron_affinity_eV": 3.0}, "film": {"formula": "Bi2O3", "space_group": "P2_1/c", "lattice_lengths_A": [5.869, 8.058, 7.445], "face": "(010)", "cells_in_the_ending": 1, "outer_planes_before_relaxing": "BiO, BiO₂ at 1.3 Å, BiO₂ at 2.0 Å", "on_the_relaxed_bare_face": "each element's outermost atom lies at a depth of 0.0 Å for O and 0.0 Å for Bi", "note": "The lattice lengths are the unstrained crystal's, and the bare levels the strained film's.", "hse06_gap_eV": 2.94, "r2scan_rvv10_gap_without_spin_orbit_coupling_eV": 2.6, "spin_orbit_coupling_included": true, "bare_ionisation_energy_eV": 5.74, "bare_electron_affinity_eV": 2.8}, "fit": "2 cells of Bi₂O₃(010) on 3 of YTaO₄(001), with [001] along [110], in 83.2 Å² and 226 atoms; the film is strained by +3.2% and +0.1% in the plane and −1.8% along its normal", "values": {"valence_offset_eV": 1.34, "conduction_offset_eV": -1.35, "work_of_separation_J_per_m2": 0.87, "shortest_distance_across_A": 2.04, "interface_dipole_eV": -1.56, "alignment": "straddling (type I), with the lower conduction edge in Bi₂O₃ and the higher valence edge in Bi₂O₃"}, "standard_errors": {}, "definitions": {"valence_offset_eV": "The film's valence edge less the substrate's.", "conduction_offset_eV": "The film's conduction edge less the substrate's.", "work_of_separation_J_per_m2": "The energy to part the interface into two relaxed slabs, with the film still strained.", "shortest_distance_across_A": "The shortest distance between an atom of the substrate and one of the film.", "interface_dipole_eV": "How far joining raises the film's levels against the substrate's, from where a common vacuum level puts them."}, "search": ["the learned potential PET-MAD, with D3's dispersion, relaxed 32 placings, and has a work of separation of 0.82 J/m² for this one", "YTaO₄ ends, before relaxing and in one cell of its face, in O, O at 0.5 Å, YTa at 1.3 Å, O at 2.1 Å (the cut goes through a plane of O₂, and leaves it partly filled, with O)", "Bi₂O₃ ends, before relaxing and in one cell of its face, in BiO, BiO₂ at 1.3 Å, BiO₂ at 2.0 Å"], "other_endings": [], "bonding": "shortest distance across 2.04 Å (O–Ta, the film's atom first); contacts within 1.17 times their covalent radii and 0.7 Å of both atoms' shortest: O–Ta 1.2 per nm² at 2.04 Å, Bi–O 1.2 per nm² at 2.12 Å, O–Y 3.6 per nm² at 2.25–2.59 Å, Bi–Ta 1.2 per nm² at 3.44 Å", "structure": {"cell_A": [[5.108, 5.432, 0.0], [-10.216, 5.432, 0.0], [0.0, 0.0, 51.2]], "symbols": "O O Y Ta O O O O Y Ta O O O O Y Ta O O O O Y Ta O O O O Y Ta O O O O Y Ta O O O O Y Ta O O O O Y Ta O O O O Y Ta O O O O Y Ta O O O O Y Ta O O O O Y Ta O O O O Y Ta O O O O Y Ta O O O O Y Ta O O O O Y Ta O O O O Y Ta O O O O Y Ta O O O O Y Ta O O O O Y Ta O O O O Y Ta O O O Bi O Bi O O Bi O Bi O O Bi O Bi O O Bi O Bi O O Bi O Bi O O Bi O Bi O O Bi O Bi O O Bi O Bi O O Bi O Bi O O Bi O Bi O O Bi O Bi O O Bi O Bi O O Bi O Bi O O Bi O Bi O O Bi O Bi O O Bi O Bi O O Bi O Bi O O Bi O Bi O O Bi O Bi O O Bi O Bi O", "substrate_atoms": 126, "positions_from_the_learned_potential_A": [[-4.91, 8.15, 6.64], [-1.8, 5.75, 6.81], [-3.28, 9.57, 7.73], [-0.7, 6.94, 7.69], [-4.49, 5.81, 8.44], [-2.02, 7.9, 8.78], [-4.66, 8.42, 9.25], [-7.18, 5.03, 9.51], [-3.46, 6.72, 10.33], [-6.0, 3.82, 10.34], [-4.86, 10.48, 11.15], [-2.24, 8.46, 11.56], [-4.97, 7.85, 11.77], [-2.38, 5.88, 12.19], [-3.75, 9.59, 12.98], [-1.2, 7.09, 12.98], [-0.02, 5.88, 13.77], [-2.53, 7.81, 14.25], [-5.28, 3.05, 14.33], [-7.79, 4.99, 14.81], [-4.06, 6.7, 15.61], [-6.61, 3.77, 15.61], [-5.43, 4.99, 16.4], [-2.83, 8.48, 16.88], [-0.47, 7.81, 16.96], [-2.98, 5.88, 17.44], [-4.36, 9.59, 18.24], [-1.8, 7.09, 18.24], [-0.62, 5.88, 19.03], [-3.12, 7.84, 19.48], [-0.77, 8.52, 19.61], [-8.42, 5.01, 20.14], [-4.55, 6.67, 20.82], [-2.09, 9.23, 20.88], [-6.17, 5.09, 21.82], [-3.45, 8.46, 22.06], [-1.09, 7.84, 22.18], [-3.59, 5.82, 22.72], [-5.21, 9.4, 23.48], [-2.5, 7.2, 23.51], [-1.58, 5.66, 24.43], [-3.87, 7.94, 24.56], [0.2, 2.72, 6.64], [-6.91, 5.75, 6.81], [1.83, 4.14, 7.73], [-5.81, 6.94, 7.69], [-9.6, 5.81, 8.44], [-7.12, 7.9, 8.78], [0.45, 2.99, 9.25], [3.04, 5.03, 9.51], [-8.57, 6.72, 10.33], [-6.0, 9.25, 10.34], [0.25, 5.04, 11.15], [-7.35, 8.46, 11.56], [0.13, 2.42, 11.77], [-7.49, 5.88, 12.19], [1.35, 4.16, 12.98], [-6.31, 7.09, 12.98], [-5.13, 5.88, 13.77], [-7.64, 7.81, 14.25], [-5.28, 8.48, 14.33], [2.42, 4.99, 14.81], [1.05, 1.27, 15.61], [-6.61, 9.21, 15.61], [-5.43, 10.42, 16.4], [2.28, 3.05, 16.88], [-5.58, 7.81, 16.96], [-8.09, 5.88, 17.44], [0.75, 4.16, 18.24], [-6.91, 7.09, 18.24], [-5.73, 5.88, 19.03], [1.95, 2.37, 19.49], [-5.92, 8.52, 19.54], [1.8, 5.0, 20.06], [0.47, 1.26, 20.96], [2.94, 3.76, 20.84], [4.05, 5.03, 21.74], [1.69, 2.99, 22.07], [-6.04, 7.77, 22.06], [-8.76, 5.85, 23.03], [0.22, 4.17, 23.64], [-7.05, 6.69, 23.34], [-6.05, 5.59, 24.43], [-6.96, 8.15, 24.45], [-4.91, 2.72, 6.64], [3.31, 5.75, 6.81], [-3.28, 4.14, 7.73], [-0.7, 1.51, 7.69], [0.62, 5.81, 8.44], [-2.02, 2.47, 8.78], [-4.66, 2.99, 9.25], [-2.07, 5.03, 9.51], [1.64, 6.72, 10.33], [-0.89, 3.82, 10.34], [-4.86, 5.04, 11.15], [-2.24, 3.03, 11.56], [0.13, 7.85, 11.77], [2.73, 5.88, 12.19], [-3.75, 4.16, 12.98], [-1.2, 1.66, 12.98], [-0.02, 0.44, 13.77], [-2.53, 2.38, 14.25], [-0.17, 3.05, 14.33], [-2.68, 4.99, 14.81], [1.05, 6.7, 15.61], [-1.5, 3.77, 15.61], [-0.32, 4.99, 16.4], [-2.83, 3.05, 16.88], [-0.47, 2.38, 16.96], [2.12, 5.88, 17.44], [-4.36, 4.16, 18.24], [-1.8, 1.66, 18.24], [-0.62, 0.44, 19.03], [-3.14, 2.39, 19.46], [-0.75, 3.03, 19.67], [-3.23, 4.98, 20.05], [0.44, 6.68, 20.87], [-2.08, 3.79, 20.89], [-0.92, 4.97, 21.74], [-3.43, 2.91, 21.99], [-0.98, 2.43, 22.41], [1.41, 5.82, 22.78], [-4.84, 3.95, 23.54], [-2.35, 1.51, 23.44], [3.78, 5.77, 24.5], [-3.18, 2.66, 24.6], [-3.04, 2.4, 44.56], [-2.93, 4.48, 44.51], [2.85, 4.81, 43.56], [0.59, 3.92, 43.4], [-0.21, 1.35, 43.28], [-1.68, 4.2, 42.8], [-2.49, 1.41, 42.77], [0.47, 5.89, 42.6], [-9.24, 6.24, 41.62], [1.2, 3.11, 41.56], [3.86, 5.75, 40.61], [-6.57, 9.01, 40.55], [-2.07, 3.3, 39.5], [0.23, 4.1, 39.46], [0.95, 6.84, 39.33], [2.46, 4.01, 38.83], [-1.93, 1.31, 38.7], [0.37, 2.12, 38.65], [-0.2, 7.28, 37.58], [-0.39, 5.06, 37.49], [-2.95, 2.34, 36.71], [-2.76, 4.56, 36.62], [2.93, 4.83, 35.54], [0.63, 4.03, 35.49], [-0.09, 1.29, 35.37], [-1.6, 4.13, 34.87], [-2.32, 1.38, 34.74], [0.48, 6.02, 34.7], [-9.15, 6.28, 33.62], [1.25, 3.07, 33.53], [3.8, 5.78, 32.75], [-6.6, 8.99, 32.66], [-2.07, 3.3, 31.58], [0.23, 4.1, 31.54], [0.95, 6.84, 31.41], [2.46, 4.01, 30.91], [-1.88, 1.33, 30.82], [0.32, 2.09, 30.81], [-0.23, 7.21, 29.71], [-0.27, 5.03, 29.54], [-3.2, 2.34, 28.61], [-3.0, 4.63, 28.53], [2.82, 4.76, 27.86], [0.54, 3.73, 27.32], [-0.23, 1.19, 27.56], [-1.54, 4.34, 27.0], [2.7, 6.66, 26.86], [0.88, 5.32, 25.88], [-9.31, 6.11, 25.81], [0.36, 2.73, 25.35], [-5.6, 7.83, 44.56], [-5.49, 9.92, 44.51], [-4.81, 4.81, 43.56], [-7.07, 3.92, 43.4], [-2.76, 6.78, 43.28], [-4.23, 9.63, 42.8], [-5.04, 6.84, 42.77], [-7.19, 5.89, 42.6], [-1.57, 6.24, 41.62], [-1.36, 8.54, 41.56], [-3.8, 5.75, 40.61], [-4.01, 3.57, 40.55], [-4.62, 8.73, 39.5], [-7.43, 4.1, 39.46], [-6.71, 6.84, 39.33], [-5.2, 4.01, 38.83], [-4.48, 6.74, 38.7], [-2.18, 7.55, 38.65], [-7.87, 7.28, 37.58], [-8.05, 5.06, 37.49], [-5.5, 7.78, 36.71], [-5.31, 9.99, 36.62], [-4.73, 4.83, 35.54], [-7.03, 4.03, 35.49], [-2.65, 6.72, 35.37], [-4.15, 9.56, 34.87], [-4.87, 6.81, 34.74], [-7.18, 6.02, 34.7], [-1.49, 6.28, 33.62], [-1.3, 8.5, 33.53], [-3.86, 5.78, 32.75], [-4.04, 3.56, 32.66], [-4.62, 8.73, 31.58], [-7.43, 4.1, 31.54], [-6.71, 6.84, 31.41], [-5.2, 4.01, 30.91], [-4.47, 6.73, 30.81], [-2.21, 7.52, 30.82], [-7.83, 7.29, 29.65], [-7.77, 4.93, 29.49], [-5.71, 7.76, 28.82], [-5.48, 9.96, 28.81], [-4.97, 4.9, 27.6], [-7.06, 4.24, 27.58], [-3.0, 6.69, 27.37], [-4.42, 9.42, 27.07], [-5.02, 7.12, 26.7], [-7.52, 6.23, 27.05], [-1.0, 6.55, 26.27], [-1.23, 8.21, 24.75]], "relaxed_positions_A": [[-4.91, 8.15, 6.64], [-1.8, 5.75, 6.81], [-3.28, 9.57, 7.73], [-0.7, 6.94, 7.69], [-4.49, 5.81, 8.44], [-2.02, 7.9, 8.78], [-4.66, 8.42, 9.25], [-7.18, 5.03, 9.51], [-3.46, 6.72, 10.33], [-6.0, 3.82, 10.34], [-4.86, 10.48, 11.15], [-2.24, 8.46, 11.56], [-4.97, 7.85, 11.77], [-2.38, 5.88, 12.19], [-3.75, 9.59, 12.98], [-1.2, 7.09, 12.98], [-0.02, 5.88, 13.77], [-2.53, 7.81, 14.25], [-5.28, 3.05, 14.33], [-7.79, 4.99, 14.81], [-4.06, 6.7, 15.61], [-6.61, 3.77, 15.61], [-5.43, 4.99, 16.4], [-2.83, 8.48, 16.88], [-0.47, 7.81, 16.96], [-2.98, 5.88, 17.44], [-4.36, 9.59, 18.24], [-1.8, 7.09, 18.24], [-0.62, 5.88, 19.03], [-3.12, 7.84, 19.49], [-0.77, 8.53, 19.61], [-8.42, 5.01, 20.14], [-4.56, 6.67, 20.82], [-2.09, 9.22, 20.88], [-6.18, 5.1, 21.82], [-3.47, 8.47, 22.06], [-1.1, 7.84, 22.17], [-3.59, 5.81, 22.71], [-5.22, 9.41, 23.49], [-2.51, 7.2, 23.5], [-1.6, 5.66, 24.42], [-3.88, 7.94, 24.55], [0.2, 2.72, 6.64], [-6.91, 5.75, 6.81], [1.83, 4.14, 7.73], [-5.81, 6.94, 7.69], [-9.6, 5.81, 8.44], [-7.12, 7.9, 8.78], [0.45, 2.99, 9.25], [3.04, 5.03, 9.51], [-8.57, 6.72, 10.33], [-6.0, 9.25, 10.34], [0.25, 5.04, 11.15], [-7.35, 8.46, 11.56], [0.13, 2.42, 11.77], [-7.49, 5.88, 12.19], [1.35, 4.16, 12.98], [-6.31, 7.09, 12.98], [-5.13, 5.88, 13.77], [-7.64, 7.81, 14.25], [-5.28, 8.48, 14.33], [2.42, 4.99, 14.81], [1.05, 1.27, 15.61], [-6.61, 9.21, 15.61], [-5.43, 10.42, 16.4], [2.28, 3.05, 16.88], [-5.58, 7.81, 16.96], [-8.09, 5.88, 17.44], [0.75, 4.16, 18.24], [-6.91, 7.09, 18.24], [-5.73, 5.88, 19.03], [1.95, 2.36, 19.49], [-5.92, 8.51, 19.55], [1.8, 5.0, 20.06], [0.46, 1.27, 20.96], [2.94, 3.75, 20.84], [4.04, 5.03, 21.75], [1.68, 2.99, 22.07], [-6.05, 7.76, 22.06], [-8.76, 5.85, 23.02], [0.21, 4.17, 23.64], [-7.05, 6.67, 23.34], [-6.04, 5.59, 24.44], [-6.96, 8.14, 24.45], [-4.91, 2.72, 6.64], [3.31, 5.75, 6.81], [-3.28, 4.14, 7.73], [-0.7, 1.51, 7.69], [0.62, 5.81, 8.44], [-2.02, 2.47, 8.78], [-4.66, 2.99, 9.25], [-2.07, 5.03, 9.51], [1.64, 6.72, 10.33], [-0.89, 3.82, 10.34], [-4.86, 5.04, 11.15], [-2.24, 3.03, 11.56], [0.13, 7.85, 11.77], [2.73, 5.88, 12.19], [-3.75, 4.16, 12.98], [-1.2, 1.66, 12.98], [-0.02, 0.44, 13.77], [-2.53, 2.38, 14.25], [-0.17, 3.05, 14.33], [-2.68, 4.99, 14.81], [1.05, 6.7, 15.61], [-1.5, 3.77, 15.61], [-0.32, 4.99, 16.4], [-2.83, 3.05, 16.88], [-0.47, 2.38, 16.96], [2.12, 5.88, 17.44], [-4.36, 4.16, 18.24], [-1.8, 1.66, 18.24], [-0.62, 0.44, 19.03], [-3.14, 2.39, 19.46], [-0.76, 3.03, 19.66], [-3.23, 4.98, 20.04], [0.43, 6.68, 20.86], [-2.08, 3.78, 20.89], [-0.93, 4.97, 21.73], [-3.43, 2.91, 21.99], [-0.99, 2.43, 22.4], [1.4, 5.82, 22.78], [-4.84, 3.94, 23.54], [-2.35, 1.5, 23.43], [3.77, 5.77, 24.5], [-3.18, 2.64, 24.6], [-3.05, 2.4, 44.54], [-2.94, 4.48, 44.5], [2.85, 4.81, 43.54], [0.59, 3.92, 43.39], [-0.22, 1.35, 43.26], [-1.69, 4.2, 42.79], [-2.5, 1.41, 42.76], [0.47, 5.89, 42.59], [-9.25, 6.24, 41.6], [1.19, 3.11, 41.55], [3.85, 5.75, 40.6], [-6.57, 9.0, 40.53], [-2.07, 3.3, 39.49], [0.22, 4.1, 39.44], [0.94, 6.84, 39.31], [2.45, 4.01, 38.81], [-1.93, 1.31, 38.69], [0.36, 2.12, 38.64], [-0.21, 7.28, 37.57], [-0.4, 5.06, 37.47], [-2.96, 2.34, 36.7], [-2.77, 4.56, 36.61], [2.92, 4.83, 35.53], [0.62, 4.03, 35.48], [-0.1, 1.28, 35.36], [-1.61, 4.13, 34.86], [-2.32, 1.38, 34.73], [0.47, 6.01, 34.69], [-9.16, 6.28, 33.61], [1.24, 3.07, 33.52], [3.79, 5.78, 32.73], [-6.61, 8.99, 32.64], [-2.07, 3.3, 31.57], [0.22, 4.1, 31.53], [0.94, 6.84, 31.4], [2.45, 4.01, 30.9], [-1.9, 1.33, 30.81], [0.32, 2.09, 30.81], [-0.25, 7.22, 29.71], [-0.28, 5.03, 29.53], [-3.2, 2.36, 28.6], [-2.99, 4.62, 28.54], [2.83, 4.77, 27.86], [0.54, 3.74, 27.31], [-0.22, 1.2, 27.56], [-1.55, 4.34, 26.99], [2.7, 6.66, 26.86], [0.88, 5.32, 25.87], [-9.31, 6.12, 25.83], [0.35, 2.73, 25.36], [-5.61, 7.83, 44.54], [-5.5, 9.91, 44.5], [-4.82, 4.81, 43.54], [-7.08, 3.92, 43.39], [-2.77, 6.78, 43.26], [-4.24, 9.63, 42.79], [-5.05, 6.84, 42.76], [-7.2, 5.89, 42.59], [-1.58, 6.24, 41.6], [-1.37, 8.54, 41.55], [-3.81, 5.75, 40.6], [-4.02, 3.57, 40.53], [-4.63, 8.73, 39.49], [-7.44, 4.1, 39.44], [-6.72, 6.84, 39.31], [-5.21, 4.01, 38.81], [-4.49, 6.74, 38.69], [-2.19, 7.55, 38.64], [-7.87, 7.28, 37.57], [-8.06, 5.06, 37.47], [-5.51, 7.77, 36.7], [-5.32, 9.99, 36.61], [-4.74, 4.83, 35.53], [-7.04, 4.03, 35.48], [-2.66, 6.72, 35.36], [-4.16, 9.56, 34.86], [-4.88, 6.81, 34.73], [-7.19, 6.01, 34.69], [-1.49, 6.28, 33.61], [-1.31, 8.5, 33.52], [-3.87, 5.78, 32.73], [-4.05, 3.56, 32.64], [-4.63, 8.73, 31.57], [-7.44, 4.1, 31.53], [-6.72, 6.84, 31.4], [-5.21, 4.01, 30.9], [-4.48, 6.72, 30.8], [-2.21, 7.52, 30.82], [-7.85, 7.3, 29.64], [-7.77, 4.93, 29.49], [-5.71, 7.78, 28.81], [-5.47, 9.96, 28.82], [-4.97, 4.92, 27.6], [-7.07, 4.24, 27.58], [-2.99, 6.69, 27.37], [-4.4, 9.44, 27.08], [-5.02, 7.12, 26.71], [-7.52, 6.23, 27.05], [-1.01, 6.55, 26.26], [-1.23, 8.2, 24.74]], "largest_force_eV_per_A": 0.053}, "notes_on_the_results": {"warnings": ["YTaO₄'s bare levels, and so the dipole, are those of its partly filled plane, and may be far from a real surface's. So may the line-up, where the crystals hardly bond.", "The joined cell has rearranged, moving an atom of O in YTaO₄ by 1.9 Å and an atom of O in Bi₂O₃ by 1.2 Å, and another search could end elsewhere.", "The crystals have begun to react or mix, and the values include that. These atoms have lost at least half of their shortest bonds to their own crystal, and are bonded to the other: 1 O of Bi₂O₃ (from Bi to Ta).", "The comparison with measurements had no search of the whole zone, and took every spin–orbit shift from r²SCAN, so it doesn't test how the edges of Bi₂O₃ are found here."]}, "run_times": ["structure search with the learned potential PET-MAD and D3 (226 atoms): 900 s on 16 vCPUs (AMD EPYC).", "r²SCAN+rVV10 potentials and edges of a bulk crystal in our DFT code, 2 runs (12 to 20 atoms): 4 to 8 s each on 16 vCPUs (AMD EPYC).", "HSE06 band edges of a bulk crystal in our DFT code (12 atoms): 12 s on 16 vCPUs (AMD EPYC).", "HSE06 band edges of a bulk crystal in our DFT code (20 atoms): 19 s on 60 vCPUs (Intel Xeon).", "r²SCAN+rVV10 relaxation of a slab in our DFT code, 3 runs (100 to 226 atoms): 92 to 355 s each on 16 vCPUs (AMD EPYC).", "r²SCAN+rVV10 single point of a slab in our DFT code, 3 runs (100 to 226 atoms): 49 to 348 s each on 16 vCPUs (AMD EPYC).", "HSE06 band edges of YTaO₄, at listed points and over the zone, in our DFT code (12 atoms): 19 s on 16 vCPUs (Intel Xeon).", "HSE06 band edges of Bi₂O₃, at listed points and over the zone, in our DFT code (20 atoms): 18 s on 16 vCPUs (AMD EPYC).", "HSE06 band edges of Bi₂O₃ over the zone, without and with spin–orbit coupling, each started from r²SCAN, in our DFT code (20 atoms): 169 s on 16 vCPUs (Intel Xeon)."]}